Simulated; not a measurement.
{"series": "Local modes of an atom on a site of Zn in zinc-blende ZnSe", "what_changes": "the atom, with its charge", "about": "These values are gathered from the members' own records, and the series may have further members that aren't given here. A pair of members is compared in the methods that have both. The methods disagree on it if two put it in opposite orders, each by more than any stated margin, and it's otherwise too close to tell if one is within that margin. Signs are counted likewise. A percentage is null where the mean size is within the margin. Agreement between methods doesn't show that they're right.", "quantities": [{"quantity": "the harmonic wavenumber of the highest local vibrational mode of the defect's light atoms and their neighbours, in cm⁻¹", "methods_and_checks": ["Plane-wave PAW DFT in VASP, by finite displacements, in cells of 64 to 224 sites. Each method relaxes the defect itself, on one fixed lattice. A mode counts as local only outside the host's phonon bands, so a defect with none may still vibrate faster than one whose mode lies in a gap between them. Another method's value is for the mode that is highest in r²SCAN, though it may not be that method's own highest. It's r²SCAN's value times their ratio, which may be from a smaller cell or fewer k-points. A small v is a vacancy. For modes of heavier atoms, r²SCAN passed a check against 45 measured lines in semiconductors, with none in an oxide. It found no mode for one. Its harmonic values of the rest were 2.0% off on average and 9% at worst, and its changes between defects in one host were 8% off, with the right sign in 269 of the 270 that were over 3%. HSE06 was about 2% off, and PBEsol and RPBE 3 to 4% too low."], "members": [{"member": "Li_Zn(-1)", "note": "In r²SCAN it lies 54% above the host's phonon bands. The light atom with the largest share is Li (94%), which is nearest to Se at 2.47 Å and Se at 2.48 Å.", "r²SCAN": 382.0, "HSE06": 379.0, "PBEsol": 347.0, "RPBE": 388.0}, {"member": "Al_Zn(+1)", "note": "In r²SCAN it lies 42% above the host's phonon bands. The light atom with the largest share is Al (82%), which is nearest to Se at 2.41 Å and Se at 2.41 Å.", "r²SCAN": 352.0, "HSE06": 363.0, "PBEsol": 338.0, "RPBE": 355.0}], "agreement": {"margin": 10.0, "all methods": {"on_each_member's_sign": {"agree": 2, "disagree": 0}, "on_each_pair's_order": {"agree": 0, "disagree": 0, "too_close_to_tell": 1}}, "HSE06 against r²SCAN": {"on_each_member's_sign": {"agree": 2, "disagree": 0}, "on_each_pair's_order": {"agree": 1, "disagree": 0}, "mean_difference": 4.0, "mean_absolute_difference_as_percent_of_the_mean_size": 1.9, "mean_absolute_difference_in_changes_between_members_as_percent_of_their_mean_size": 46.7}, "PBEsol against r²SCAN": {"on_each_member's_sign": {"agree": 2, "disagree": 0}, "on_each_pair's_order": {"agree": 0, "disagree": 0, "too_close_to_tell": 1}, "mean_difference": -24.5, "mean_absolute_difference_as_percent_of_the_mean_size": 6.7, "mean_absolute_difference_in_changes_between_members_as_percent_of_their_mean_size": 70.0}, "RPBE against r²SCAN": {"on_each_member's_sign": {"agree": 2, "disagree": 0}, "on_each_pair's_order": {"agree": 1, "disagree": 0}, "mean_difference": 4.5, "mean_absolute_difference_as_percent_of_the_mean_size": 1.2, "mean_absolute_difference_in_changes_between_members_as_percent_of_their_mean_size": 10.0}}}]}